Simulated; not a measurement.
{"series": "Reactions of MoCp2 at models of a dielectric's sites", "what_changes": "the site", "about": "These values are gathered from the members' own records, and the series may have further members that aren't given here. A pair of members is compared in the methods that have both. The methods disagree on it if two put it in opposite orders, each by more than any stated margin, and it's otherwise too close to tell if one is within that margin. Signs are counted likewise. A percentage is null where the mean size is within the margin. Agreement between methods doesn't show that they're right.", "quantities": [{"quantity": "the reaction's enthalpy at 298 K, in kJ/mol", "methods_and_checks": ["Single points in def2-TZVPD in PySCF, on ωB97X-D3(BJ) structures (or in a few cases ωB97X-V's) that the learned potential OrbMol-v2 proposed, with harmonic thermal terms. Each is one reaction of free molecules in the gas, which was listed by rule, and the pair may react faster in another way. Against measurements on small molecules, ωB97M-V missed three of our five marks. Its reaction enthalpies are off by 7 kJ/mol on average (8%) in 27 cases with no transition metal, which passed, and by 20 (24%) in 14 with one, which missed. Its 16 rates of abstraction are off threefold on average, which passed. Its 12 other rates are off twentyfold, and their changes between like cases by 106%, which missed. The worst are its only two of transition metals: Ti(NMe2)4 with NH3 is ten million times too slow, for no known reason, and Fe(CO)4 with H2, which changes spin, 20,000 times too fast. Its 20 activation energies are off by 7 kJ/mol (42%), which missed. In that order CCSD(T), which lacks that Ti case, is off by 6%, 16%, elevenfold, eightfold and 21%. Four more cases have no calculated rate. Nearly all the rates are of silanes and germanes, and none is of Mo, W, Ru, Rh or Ir, nor of an exchange between centres, a silylation, an addition to an oxo or a transfer of O. The second reactant is a small molecule that stands for one site of a surface, and its other groups only cap the bonds that would go on into the solid. It's free in the gas, so it lacks the solid's stiffness, crowding and neighbouring sites, and a cap that bends round and binds can set a value or a trend. Each molecule is taken as a monomer, though some dimerise, as many of Al's do. No site's model was checked against a measurement on a surface. So a small difference between two sites may be chance."], "members": [{"member": "a geminal silanol (silica, as Si(OH)2(OSiH3)2), at its H–OSi(OH)(OSiH3)2: MoCp2 + Si(OH)2(OSiH3)2 → MoH(OSi(OH)(OSiH3)2)Cp2 (Cp is cyclopentadienyl, C5H5) (MoCp2 as a triplet)", "note": "MoCp2 is a fragment of the precursor MoH2Cp2, and the cost of making it is left out. Its own record has doubts.", "ωB97M-V": -119.3, "PW6B95-D3(BJ)": -132.8, "PBE0-D3(BJ)": -120.2, "r²SCAN-D4": -139.3}, {"member": "a hydride (silica, as SiH(OSiH3)3), at its H–Si(OSiH3)3: MoCp2 + SiH(OSiH3)3 → MoH(Si(OSiH3)3)Cp2 (Cp is cyclopentadienyl, C5H5) (MoCp2 as a triplet)", "note": "MoCp2 is a fragment of the precursor MoH2Cp2, and the cost of making it is left out. Its own record has doubts.", "ωB97M-V": -158.4, "PW6B95-D3(BJ)": -171.6, "PBE0-D3(BJ)": -167.0, "r²SCAN-D4": -161.8}, {"member": "a hydroperoxide (silica, as Si(OOH)(OSiH3)3), at its H–OOSi(OSiH3)3: MoCp2 + Si(OOH)(OSiH3)3 → MoH(OOSi(OSiH3)3)Cp2 (Cp is cyclopentadienyl, C5H5) (MoCp2 as a triplet)", "note": "MoCp2 is a fragment of the precursor MoH2Cp2, and the cost of making it is left out. Its own record has doubts.", "ωB97M-V": -148.3, "PW6B95-D3(BJ)": -160.9, "PBE0-D3(BJ)": -147.5, "r²SCAN-D4": -175.9}, {"member": "a lone silanol (silica, as Si(OH)(OSiH3)3), at its H–OSi(OSiH3)3: MoCp2 + Si(OH)(OSiH3)3 → MoH(OSi(OSiH3)3)Cp2 (Cp is cyclopentadienyl, C5H5) (MoCp2 as a triplet)", "note": "MoCp2 is a fragment of the precursor MoH2Cp2, and the cost of making it is left out. Its own record has doubts.", "ωB97M-V": -123.3, "PW6B95-D3(BJ)": -138.2, "PBE0-D3(BJ)": -124.3, "r²SCAN-D4": -143.1}, {"member": "a lone silanol, in its smallest model (silica, as SiH3OH), at its H–OSiH3: MoCp2 + SiH3OH → MoH(OSiH3)Cp2 (Cp is cyclopentadienyl, C5H5) (MoCp2 as a triplet)", "note": "MoCp2 is a fragment of the precursor MoH2Cp2, and the cost of making it is left out. Its own record has doubts.", "ωB97M-V": -99.5, "PW6B95-D3(BJ)": -112.5, "PBE0-D3(BJ)": -102.4, "r²SCAN-D4": -124.8}, {"member": "a methyl (a low-k SiOCH, as Si(CH3)(OSiH3)3), at its Si–CH3: MoCp2 + Si(CH3)(OSiH3)3 → Mo(Si(OSiH3)3)(CH3)Cp2 (Cp is cyclopentadienyl, C5H5) (MoCp2 as a triplet)", "note": "MoCp2 is a fragment of the precursor MoH2Cp2, and the cost of making it is left out. Its own record has doubts.", "ωB97M-V": -53.8, "PW6B95-D3(BJ)": -75.1, "PBE0-D3(BJ)": -58.3, "r²SCAN-D4": -55.3}, {"member": "a pair of neighbouring silanols (silica, as HOSiH2OSiH2OH), at its H–OSiH2OSiH2OH: MoCp2 + HOSiH2OSiH2OH → MoH(OSiH2OSiH2OH)Cp2 (Cp is cyclopentadienyl, C5H5) (MoCp2 as a triplet)", "note": "MoCp2 is a fragment of the precursor MoH2Cp2, and the cost of making it is left out. Its own record has doubts.", "ωB97M-V": -122.0, "PW6B95-D3(BJ)": -133.7, "PBE0-D3(BJ)": -125.5, "r²SCAN-D4": -145.6}, {"member": "a phenolic hydroxyl (an oxidised carbon mask, or a resist, as C6H5OH), at its H–OC6H5: MoCp2 + C6H5OH → MoH(OC6H5)Cp2 (Cp is cyclopentadienyl, C5H5) (MoCp2 as a triplet)", "note": "MoCp2 is a fragment of the precursor MoH2Cp2, and the cost of making it is left out. Its own record has doubts.", "ωB97M-V": -100.1, "PW6B95-D3(BJ)": -112.5, "PBE0-D3(BJ)": -103.2, "r²SCAN-D4": -126.2}, {"member": "a silanol beside a fluoride (silica, as SiF(OH)(OSiH3)2), at its H–OSiF(OSiH3)2: MoCp2 + SiF(OH)(OSiH3)2 → MoH(OSiF(OSiH3)2)Cp2 (Cp is cyclopentadienyl, C5H5) (MoCp2 as a triplet)", "note": "MoCp2 is a fragment of the precursor MoH2Cp2, and the cost of making it is left out. Its own record has doubts.", "ωB97M-V": -125.1, "PW6B95-D3(BJ)": -137.9, "PBE0-D3(BJ)": -125.3, "r²SCAN-D4": -145.4}, {"member": "a silanol beside a methyl (a low-k SiOCH, as Si(OH)(CH3)(OSiH3)2), at its H–OSi(CH3)(OSiH3)2: MoCp2 + Si(OH)(CH3)(OSiH3)2 → MoH(OSi(CH3)(OSiH3)2)Cp2 (Cp is cyclopentadienyl, C5H5) (MoCp2 as a triplet)", "note": "MoCp2 is a fragment of the precursor MoH2Cp2, and the cost of making it is left out. Its own record has doubts.", "ωB97M-V": -114.3, "PW6B95-D3(BJ)": -129.9, "PBE0-D3(BJ)": -115.4, "r²SCAN-D4": -134.6}, {"member": "a silanol on nitride (silicon nitride, as Si(OH)(NH2)3), at its H–OSi(NH2)3: MoCp2 + Si(OH)(NH2)3 → MoH(OSi(NH2)3)Cp2 (Cp is cyclopentadienyl, C5H5) (MoCp2 as a triplet)", "note": "MoCp2 is a fragment of the precursor MoH2Cp2, and the cost of making it is left out. Its own record has doubts.", "ωB97M-V": -85.3, "PW6B95-D3(BJ)": -98.2, "PBE0-D3(BJ)": -87.1, "r²SCAN-D4": -109.1}, {"member": "a silazane ring of two Si (silicon nitride, as cyclo[NHSiH2NHSiH2]), at its H–cyclo[NSiH2NHSiH2]: MoCp2 + cyclo[NHSiH2NHSiH2] → MoH(cyclo[NSiH2NHSiH2])Cp2 (Cp is cyclopentadienyl, C5H5) (MoCp2 as a triplet)", "note": "MoCp2 is a fragment of the precursor MoH2Cp2, and the cost of making it is left out. Its own record has doubts.", "ωB97M-V": -79.0, "PW6B95-D3(BJ)": -91.7, "PBE0-D3(BJ)": -88.0, "r²SCAN-D4": -100.7}, {"member": "an amino group (silicon nitride, as Si(NH2)4), at its H–NHSi(NH2)3: MoCp2 + Si(NH2)4 → MoH(NHSi(NH2)3)Cp2 (Cp is cyclopentadienyl, C5H5) (MoCp2 as a triplet)", "note": "MoCp2 is a fragment of the precursor MoH2Cp2, and the cost of making it is left out. Its own record has doubts.", "ωB97M-V": -48.4, "PW6B95-D3(BJ)": -61.6, "PBE0-D3(BJ)": -54.1, "r²SCAN-D4": -68.8}, {"member": "an amino group on oxide (silicon oxynitride, as Si(NH2)(OSiH3)3), at its H–NHSi(OSiH3)3: MoCp2 + Si(NH2)(OSiH3)3 → MoH(NHSi(OSiH3)3)Cp2 (Cp is cyclopentadienyl, C5H5) (MoCp2 as a triplet)", "note": "MoCp2 is a fragment of the precursor MoH2Cp2, and the cost of making it is left out. Its own record has doubts.", "ωB97M-V": -84.8, "PW6B95-D3(BJ)": -100.0, "PBE0-D3(BJ)": -89.5, "r²SCAN-D4": -101.0}, {"member": "an imide bridge (silicon nitride, as SiH3NHSiH3), at its H–N(SiH3)2: MoCp2 + SiH3NHSiH3 → MoH(N(SiH3)2)Cp2 (Cp is cyclopentadienyl, C5H5) (MoCp2 as a triplet)", "note": "MoCp2 is a fragment of the precursor MoH2Cp2, and the cost of making it is left out. Its own record has doubts.", "ωB97M-V": -97.9, "PW6B95-D3(BJ)": -114.3, "PBE0-D3(BJ)": -104.1, "r²SCAN-D4": -115.2}, {"member": "an oxygen vacancy, which is an Si–Si bond (silica, as Si(OH)3(Si(OH)3)), at its Si–Si(OH)3: MoCp2 + Si(OH)3(Si(OH)3) → Mo(Si(OH)3)2Cp2 (Cp is cyclopentadienyl, C5H5) (MoCp2 as a triplet)", "note": "MoCp2 is a fragment of the precursor MoH2Cp2, and the cost of making it is left out. Its own record has doubts.", "ωB97M-V": -222.7, "PW6B95-D3(BJ)": -234.3, "PBE0-D3(BJ)": -218.4, "r²SCAN-D4": -211.4}, {"member": "boron's hydroxyl (silica, as B(OH)(OSiH3)2), at its H–OB(OSiH3)2: MoCp2 + B(OH)(OSiH3)2 → MoH(OB(OSiH3)2)Cp2 (Cp is cyclopentadienyl, C5H5) (MoCp2 as a triplet)", "note": "MoCp2 is a fragment of the precursor MoH2Cp2, and the cost of making it is left out. Its own record has doubts.", "ωB97M-V": -100.1, "PW6B95-D3(BJ)": -111.2, "PBE0-D3(BJ)": -99.6, "r²SCAN-D4": -122.0}], "agreement": {"margin": 4.0, "all methods": {"on_each_member's_sign": {"agree": 17, "disagree": 0}, "on_each_pair's_order": {"agree": 118, "disagree": 3, "too_close_to_tell": 15}}, "PW6B95-D3(BJ) against ωB97M-V": {"on_each_member's_sign": {"agree": 17, "disagree": 0}, "on_each_pair's_order": {"agree": 122, "disagree": 0, "too_close_to_tell": 14}, "mean_difference": -13.8, "mean_absolute_difference_as_percent_of_the_mean_size": 12.4, "mean_absolute_difference_in_changes_between_members_as_percent_of_their_mean_size": 5.5}, "PBE0-D3(BJ) against ωB97M-V": {"on_each_member's_sign": {"agree": 17, "disagree": 0}, "on_each_pair's_order": {"agree": 122, "disagree": 0, "too_close_to_tell": 14}, "mean_difference": -2.8, "mean_absolute_difference_as_percent_of_the_mean_size": 3.1, "mean_absolute_difference_in_changes_between_members_as_percent_of_their_mean_size": 9.0}, "r²SCAN-D4 against ωB97M-V": {"on_each_member's_sign": {"agree": 17, "disagree": 0}, "on_each_pair's_order": {"agree": 121, "disagree": 2, "too_close_to_tell": 13}, "mean_difference": -17.5, "mean_absolute_difference_as_percent_of_the_mean_size": 17.0, "mean_absolute_difference_in_changes_between_members_as_percent_of_their_mean_size": 22.8}}}, {"quantity": "the enthalpy of the fastest path's highest saddle over the free reactants at 298 K, in kJ/mol", "methods_and_checks": ["Single points in def2-TZVPD in PySCF, on ωB97X-D3(BJ) structures (or in a few cases ωB97X-V's) that the learned potential OrbMol-v2 proposed, with harmonic thermal terms. Each is one reaction of free molecules in the gas, which was listed by rule, and the pair may react faster in another way. Against measurements on small molecules, ωB97M-V missed three of our five marks. Its reaction enthalpies are off by 7 kJ/mol on average (8%) in 27 cases with no transition metal, which passed, and by 20 (24%) in 14 with one, which missed. Its 16 rates of abstraction are off threefold on average, which passed. Its 12 other rates are off twentyfold, and their changes between like cases by 106%, which missed. The worst are its only two of transition metals: Ti(NMe2)4 with NH3 is ten million times too slow, for no known reason, and Fe(CO)4 with H2, which changes spin, 20,000 times too fast. Its 20 activation energies are off by 7 kJ/mol (42%), which missed. In that order CCSD(T), which lacks that Ti case, is off by 6%, 16%, elevenfold, eightfold and 21%. Four more cases have no calculated rate. Nearly all the rates are of silanes and germanes, and none is of Mo, W, Ru, Rh or Ir, nor of an exchange between centres, a silylation, an addition to an oxo or a transfer of O. The second reactant is a small molecule that stands for one site of a surface, and its other groups only cap the bonds that would go on into the solid. It's free in the gas, so it lacks the solid's stiffness, crowding and neighbouring sites, and a cap that bends round and binds can set a value or a trend. Each molecule is taken as a monomer, though some dimerise, as many of Al's do. No site's model was checked against a measurement on a surface. So a small difference between two sites may be chance."], "members": [{"member": "a geminal silanol (silica, as Si(OH)2(OSiH3)2), at its H–OSi(OH)(OSiH3)2: MoCp2 + Si(OH)2(OSiH3)2 → MoH(OSi(OH)(OSiH3)2)Cp2 (Cp is cyclopentadienyl, C5H5) (MoCp2 as a triplet)", "note": "MoCp2 is a fragment of the precursor MoH2Cp2, and the cost of making it is left out. Its own record has doubts.", "ωB97M-V": 27.0, "PW6B95-D3(BJ)": 10.7, "PBE0-D3(BJ)": 17.6, "r²SCAN-D4": 4.8}, {"member": "a hydride (silica, as SiH(OSiH3)3), at its H–Si(OSiH3)3: MoCp2 + SiH(OSiH3)3 → MoH(Si(OSiH3)3)Cp2 (Cp is cyclopentadienyl, C5H5) (MoCp2 as a triplet)", "note": "MoCp2 is a fragment of the precursor MoH2Cp2, and the cost of making it is left out. Its own record has doubts.", "ωB97M-V": 16.4, "PW6B95-D3(BJ)": 4.6, "PBE0-D3(BJ)": 9.0, "r²SCAN-D4": 11.9}, {"member": "a hydroperoxide (silica, as Si(OOH)(OSiH3)3), at its H–OOSi(OSiH3)3: MoCp2 + Si(OOH)(OSiH3)3 → MoH(OOSi(OSiH3)3)Cp2 (Cp is cyclopentadienyl, C5H5) (MoCp2 as a triplet)", "note": "MoCp2 is a fragment of the precursor MoH2Cp2, and the cost of making it is left out. Its own record has doubts.", "ωB97M-V": 16.5, "PW6B95-D3(BJ)": -2.7, "PBE0-D3(BJ)": 9.1, "r²SCAN-D4": -9.5}, {"member": "a lone silanol (silica, as Si(OH)(OSiH3)3), at its H–OSi(OSiH3)3: MoCp2 + Si(OH)(OSiH3)3 → MoH(OSi(OSiH3)3)Cp2 (Cp is cyclopentadienyl, C5H5) (MoCp2 as a triplet)", "note": "MoCp2 is a fragment of the precursor MoH2Cp2, and the cost of making it is left out. Its own record has doubts.", "ωB97M-V": 22.0, "PW6B95-D3(BJ)": 3.1, "PBE0-D3(BJ)": 14.4, "r²SCAN-D4": 3.2}, {"member": "a lone silanol, in its smallest model (silica, as SiH3OH), at its H–OSiH3: MoCp2 + SiH3OH → MoH(OSiH3)Cp2 (Cp is cyclopentadienyl, C5H5) (MoCp2 as a triplet)", "note": "MoCp2 is a fragment of the precursor MoH2Cp2, and the cost of making it is left out. Its own record has doubts.", "ωB97M-V": 38.8, "PW6B95-D3(BJ)": 22.4, "PBE0-D3(BJ)": 30.2, "r²SCAN-D4": 13.8}, {"member": "a methyl (a low-k SiOCH, as Si(CH3)(OSiH3)3), at its Si–CH3: MoCp2 + Si(CH3)(OSiH3)3 → Mo(Si(OSiH3)3)(CH3)Cp2 (Cp is cyclopentadienyl, C5H5) (MoCp2 as a triplet)", "note": "MoCp2 is a fragment of the precursor MoH2Cp2, and the cost of making it is left out. Its own record has doubts.", "ωB97M-V": 48.5, "PW6B95-D3(BJ)": 23.9, "PBE0-D3(BJ)": 42.1, "r²SCAN-D4": 46.1}, {"member": "a pair of neighbouring silanols (silica, as HOSiH2OSiH2OH), at its H–OSiH2OSiH2OH: MoCp2 + HOSiH2OSiH2OH → MoH(OSiH2OSiH2OH)Cp2 (Cp is cyclopentadienyl, C5H5) (MoCp2 as a triplet)", "note": "MoCp2 is a fragment of the precursor MoH2Cp2, and the cost of making it is left out. The proton passes straight from the first OH. Its own record has other doubts.", "ωB97M-V": 11.3, "PW6B95-D3(BJ)": -5.3, "PBE0-D3(BJ)": 0.1, "r²SCAN-D4": -14.7}, {"member": "a phenolic hydroxyl (an oxidised carbon mask, or a resist, as C6H5OH), at its H–OC6H5: MoCp2 + C6H5OH → MoH(OC6H5)Cp2 (Cp is cyclopentadienyl, C5H5) (MoCp2 as a triplet)", "note": "MoCp2 is a fragment of the precursor MoH2Cp2, and the cost of making it is left out. Its own record has doubts.", "ωB97M-V": 41.7, "PW6B95-D3(BJ)": 28.0, "PBE0-D3(BJ)": 33.6, "r²SCAN-D4": 15.4}, {"member": "a silanol beside a fluoride (silica, as SiF(OH)(OSiH3)2), at its H–OSiF(OSiH3)2: MoCp2 + SiF(OH)(OSiH3)2 → MoH(OSiF(OSiH3)2)Cp2 (Cp is cyclopentadienyl, C5H5) (MoCp2 as a triplet)", "note": "MoCp2 is a fragment of the precursor MoH2Cp2, and the cost of making it is left out. Its own record has doubts.", "ωB97M-V": 22.5, "PW6B95-D3(BJ)": 4.2, "PBE0-D3(BJ)": 15.6, "r²SCAN-D4": 3.2}, {"member": "a silanol beside a methyl (a low-k SiOCH, as Si(OH)(CH3)(OSiH3)2), at its H–OSi(CH3)(OSiH3)2: MoCp2 + Si(OH)(CH3)(OSiH3)2 → MoH(OSi(CH3)(OSiH3)2)Cp2 (Cp is cyclopentadienyl, C5H5) (MoCp2 as a triplet)", "note": "MoCp2 is a fragment of the precursor MoH2Cp2, and the cost of making it is left out. Its own record has doubts.", "ωB97M-V": 24.3, "PW6B95-D3(BJ)": 5.8, "PBE0-D3(BJ)": 17.1, "r²SCAN-D4": 3.7}, {"member": "a silanol on nitride (silicon nitride, as Si(OH)(NH2)3), at its H–OSi(NH2)3: MoCp2 + Si(OH)(NH2)3 → MoH(OSi(NH2)3)Cp2 (Cp is cyclopentadienyl, C5H5) (MoCp2 as a triplet)", "note": "MoCp2 is a fragment of the precursor MoH2Cp2, and the cost of making it is left out. Its own record has doubts.", "ωB97M-V": 41.1, "PW6B95-D3(BJ)": 25.3, "PBE0-D3(BJ)": 32.5, "r²SCAN-D4": 16.2}, {"member": "a silazane ring of two Si (silicon nitride, as cyclo[NHSiH2NHSiH2]), at its H–cyclo[NSiH2NHSiH2]: MoCp2 + cyclo[NHSiH2NHSiH2] → MoH(cyclo[NSiH2NHSiH2])Cp2 (Cp is cyclopentadienyl, C5H5) (MoCp2 as a triplet)", "note": "MoCp2 is a fragment of the precursor MoH2Cp2, and the cost of making it is left out. Its own record has doubts.", "ωB97M-V": 42.7, "PW6B95-D3(BJ)": 21.6, "PBE0-D3(BJ)": 27.6, "r²SCAN-D4": 21.4}, {"member": "an amino group (silicon nitride, as Si(NH2)4), at its H–NHSi(NH2)3: MoCp2 + Si(NH2)4 → MoH(NHSi(NH2)3)Cp2 (Cp is cyclopentadienyl, C5H5) (MoCp2 as a triplet)", "note": "MoCp2 is a fragment of the precursor MoH2Cp2, and the cost of making it is left out. Its own record has doubts.", "ωB97M-V": 64.5, "PW6B95-D3(BJ)": 47.5, "PBE0-D3(BJ)": 50.0, "r²SCAN-D4": 41.6}, {"member": "an amino group on oxide (silicon oxynitride, as Si(NH2)(OSiH3)3), at its H–NHSi(OSiH3)3: MoCp2 + Si(NH2)(OSiH3)3 → MoH(NHSi(OSiH3)3)Cp2 (Cp is cyclopentadienyl, C5H5) (MoCp2 as a triplet)", "note": "MoCp2 is a fragment of the precursor MoH2Cp2, and the cost of making it is left out. Its own record has doubts.", "ωB97M-V": 40.7, "PW6B95-D3(BJ)": 19.4, "PBE0-D3(BJ)": 28.2, "r²SCAN-D4": 20.5}, {"member": "an imide bridge (silicon nitride, as SiH3NHSiH3), at its H–N(SiH3)2: MoCp2 + SiH3NHSiH3 → MoH(N(SiH3)2)Cp2 (Cp is cyclopentadienyl, C5H5) (MoCp2 as a triplet)", "note": "MoCp2 is a fragment of the precursor MoH2Cp2, and the cost of making it is left out. Its own record has doubts.", "ωB97M-V": 49.8, "PW6B95-D3(BJ)": 27.9, "PBE0-D3(BJ)": 37.2, "r²SCAN-D4": 32.5}, {"member": "boron's hydroxyl (silica, as B(OH)(OSiH3)2), at its H–OB(OSiH3)2: MoCp2 + B(OH)(OSiH3)2 → MoH(OB(OSiH3)2)Cp2 (Cp is cyclopentadienyl, C5H5) (MoCp2 as a triplet)", "note": "MoCp2 is a fragment of the precursor MoH2Cp2, and the cost of making it is left out. Its own record has doubts.", "ωB97M-V": 43.2, "PW6B95-D3(BJ)": 29.1, "PBE0-D3(BJ)": 37.2, "r²SCAN-D4": 20.4}], "agreement": {"margin": 4.0, "all methods": {"on_each_member's_sign": {"agree": 11, "disagree": 2, "too_close_to_tell": 3}, "on_each_pair's_order": {"agree": 82, "disagree": 11, "too_close_to_tell": 27}}, "PW6B95-D3(BJ) against ωB97M-V": {"on_each_member's_sign": {"agree": 13, "disagree": 1, "too_close_to_tell": 2}, "on_each_pair's_order": {"agree": 88, "disagree": 2, "too_close_to_tell": 30}, "mean_difference": -17.8, "mean_absolute_difference_as_percent_of_the_mean_size": 51.8, "mean_absolute_difference_in_changes_between_members_as_percent_of_their_mean_size": 22.7}, "PBE0-D3(BJ) against ωB97M-V": {"on_each_member's_sign": {"agree": 15, "disagree": 0, "too_close_to_tell": 1}, "on_each_pair's_order": {"agree": 96, "disagree": 0, "too_close_to_tell": 24}, "mean_difference": -9.34, "mean_absolute_difference_as_percent_of_the_mean_size": 27.1, "mean_absolute_difference_in_changes_between_members_as_percent_of_their_mean_size": 19.2}, "r²SCAN-D4 against ωB97M-V": {"on_each_member's_sign": {"agree": 11, "disagree": 2, "too_close_to_tell": 3}, "on_each_pair's_order": {"agree": 91, "disagree": 5, "too_close_to_tell": 24}, "mean_difference": -20.0, "mean_absolute_difference_as_percent_of_the_mean_size": 58.2, "mean_absolute_difference_in_changes_between_members_as_percent_of_their_mean_size": 41.5}}}]}